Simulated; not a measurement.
{"property": "how strain changes a point defect's energies", "host": "α-quartz", "formula": "SiO2", "defect": "Nb on a site of Si", "symbol": "Nb_Si", "method": "Plane-wave PAW DFT, in a supercell of 144 sites with one k-point away from Γ, Gaussian smearing of 0.01 eV and no symmetry, at 0 K and without vibrations, dispersion or spin–orbit coupling. Each charge starts from its own lowest site, structure and spin, which a search of many sites, rebonded shapes and random moves had found in r²SCAN and HSE06, without strain. HSE06 relaxed the atoms to 0.005 eV/Å without strain, and to 0.01 at each strain of the series. DD-r²SCAN and r²SCAN each moved the atoms again, without strain. Each method has its own lattice and elastic constants, and its cutoff's middle is 510 eV in HSE06, 570 eV in DD-r²SCAN and 570 eV in r²SCAN. DD-r²SCAN is a dielectric-dependent global hybrid on r²SCAN, whose 41.7% of exact exchange is the inverse of r²SCAN's optical permittivity. G₀W₀ gives only the slope of the host's gap, on r²SCAN's orbitals and lattice and among 4×4×2 k-points, and warned that its gap or screening isn't converged. Each relaxed cell was searched for lower electronic states, with an open shell's net spin held. A strained one starts from the unstrained structure and magnetic order, so another form may come lower under strain. Dipoles come from the stress less the perfect supercell's, averaged over the defect's own symmetry. Charged formation energies have Kumagai and Oba's correction, with r²SCAN's static permittivity and its slope in the strain. Their dipoles take the band edge's own slope, in place of the program's estimated offset.", "known_error": "Against measurements, and as a share of their mean size, HSE06 missed the volumes of 12 dopants in Si, Ge, GaAs and diamond by 20% on average, the pressure shifts of 16 levels in Si, Ge, GaAs and InP by 19%, and the traceless dipoles of 6 defects in Si and diamond by 26%, with every clear sign right. Most of those levels' shifts are largely the band's own. No other host was checked, and so no oxide or nitride.", "definitions": "Strain and stress are positive in tension. The conventional cell's a lies along x and its b in the plane of x and y, and tensors are listed as xx, yy, zz, yz, xz and xy. The elastic dipole is minus the formation energy's slope in the strain, with the atoms' chemical potentials fixed. The relaxation volume is that energy's slope in the pressure, where 1 Å³ is 6.24 meV/GPa. It's the crystal's change of volume at a fixed number of sites. An atom's listed neighbours are only its nearest, and may leave out bonds that are over about a tenth longer. A charged defect's values depend on where its electrons go, and have the Fermi level tied to the valence band's top unless they name the conduction band. Where a strain splits either edge, dipoles and slopes take its mean, while the series takes the highest valence state and the lowest conduction one. Under biaxial strain the crystal is a film on the named plane with a free face, and under uniaxial stress a bar along the named direction with free sides, both by linear elasticity. Slopes are for the printed orientation under each equivalent plane or direction. The series takes at each sign the one that lowers the energy most, as if the defect could turn. Each charge is oriented and turned by itself, so the difference of two charges' printed slopes needn't be a level's. The values hold only for the printed form and its copies under the host's symmetry. Any form on an unlike site or along an unlike bond wasn't strained, though it can lie close in energy and have slopes of the other sign.", "notes": ["In this host relaxation volumes, and the slopes that follow from them, can depend on the supercell's size. In r²SCAN a larger supercell changed 5 of 14 tested states' relaxation volumes in this host by 12 to 26%.", "A charged state's volume from the pressure series' energies is rough in this host. A level that involves a strongly relaxed state can depend on the cell. ", "By the search it can also take the charge -2, at which it wasn't strained.", "All the methods share a supercell and k-point that needn't have the host's symmetry. Where an unpaired electron has nearly equal orbitals to choose from, that can pick one or turn the dipole."], "host_crystal": {"space_group": "P3_221", "a_b_c_Å": {"HSE06": [4.982, 4.982, 5.467], "DD-r²SCAN": [4.904, 4.904, 5.392], "r²SCAN": [4.919, 4.919, 5.416]}, "volume_per_atom_Å3": {"HSE06": 13.06, "DD-r²SCAN": 12.48, "r²SCAN": 12.61}, "bulk_modulus_GPa": {"HSE06": 32, "DD-r²SCAN": 36, "r²SCAN": 38}, "elastic_constants_in_HSE06_GPa": {"C11": 87, "C12": -3, "C13": 7, "C14": 20, "C24": -20, "C33": 94, "C44": 55, "C56": 20, "C66": 45}, "band_gap_eV": {"HSE06": 7.7, "DD-r²SCAN": 10.63, "r²SCAN": 6.61}, "gap_under_pressure_meV_per_GPa": {"HSE06": 105.0, "DD-r²SCAN": 129.0, "r²SCAN": 93.1, "G₀W₀": 77.2}, "dipole_to_add_per_unit_charge_for_the_conduction_band_in_HSE06_eV": [3.5, 3.5, 3.0, 0.0, 0.0, 0.0]}, "states": [{"charge": 1, "net_spin_μB": 0, "structure_in_HSE06": {"point_group_within_0.1_Å": "2", "in_words": "One Nb has 4 O at 1.82 Å, and lies on a site of Si, which in the perfect crystal has 4 neighbours at a mean 1.61 Å.", "nearest_atoms_Å": ["Nb 0.00 0.00 0.00", "O 1.64 -0.22 -0.77", "O -0.63 -1.52 0.77", "O 0.13 1.30 1.26", "O -1.19 0.55 -1.26"]}, "Bader_charges_and_volumes_in_HSE06": "Nb +2.92 e and 11.1 Å³; the perfect host's O -1.68 e and 18.2 Å³; the perfect host's Si +3.35 e and 2.7 Å³", "elastic_dipole_eV": {"HSE06": [3.9, 1.0, 3.3, -0.2, -0.3, 2.5], "DD-r²SCAN": [3.9, 0.8, 3.4, -0.3, -0.4, 2.7], "r²SCAN": [4.1, 1.2, 3.9, -0.3, -0.5, 2.5]}, "relaxation_volume_Å3": {"HSE06": 13.5, "DD-r²SCAN": 11.7, "r²SCAN": 12.4}, "relaxation_volume_with_the_Fermi_level_at_the_conduction_band_Å3": {"HSE06": 30.3, "DD-r²SCAN": 32.4, "r²SCAN": 27.3}, "slopes_of_the_formation_energy": {"meV_per_%_of_biaxial_strain": {"(0 0 1)": {"HSE06": -44, "DD-r²SCAN": -41, "r²SCAN": -43}}, "meV_per_%_of_strain_under_uniaxial_stress": {"[1 0 0], [1 1 0]": {"HSE06": -37, "DD-r²SCAN": -36, "r²SCAN": -36}, "[0 1 0]": {"HSE06": 11, "DD-r²SCAN": 20, "r²SCAN": 18}}}}, {"charge": 0, "net_spin_μB": 1, "structure_in_HSE06": {"point_group_within_0.04_Å": "1", "in_words": "One Nb has 4 O at 1.90 Å, and lies on a site of Si, which in the perfect crystal has 4 neighbours at a mean 1.61 Å. The host's other largest moves are O by 0.48 Å, O by 0.48 Å, O by 0.45 Å and O by 0.39 Å. The largest moments, in μB, are 0.78 on Nb.", "nearest_atoms_Å": ["Nb 0.00 0.00 0.00", "O -1.21 -1.08 -0.98", "O -1.17 1.07 1.03", "O 1.23 -0.65 1.30", "O 1.19 0.64 -1.34", "O -2.00 -2.09 -3.21", "O -1.96 2.11 3.25"]}, "Bader_charges_and_volumes_in_HSE06": "Nb +2.52 e and 13.8 Å³", "elastic_dipole_eV": {"HSE06": [1.0, 3.6, 6.4, 2.3, 0.1, -0.1], "DD-r²SCAN": [0.5, 4.6, 6.6, 2.4, 0.2, -0.1], "r²SCAN": [1.0, 4.3, 6.9, 2.5, 0.2, -0.1]}, "relaxation_volume_Å3": {"HSE06": 17.5, "DD-r²SCAN": 16.3, "r²SCAN": 15.9}, "slopes_of_the_formation_energy": {"meV_per_%_of_biaxial_strain": {"(0 0 1)": {"HSE06": -36, "DD-r²SCAN": -40, "r²SCAN": -36}}, "meV_per_%_of_strain_under_uniaxial_stress": {"[1 0 0]": {"HSE06": 5, "DD-r²SCAN": 16, "r²SCAN": 13}, "[1 1 0]": {"HSE06": -28, "DD-r²SCAN": -32, "r²SCAN": -28}, "[0 1 0]": {"HSE06": -30, "DD-r²SCAN": -35, "r²SCAN": -30}}}}, {"charge": -1, "net_spin_μB": 2, "structure_in_HSE06": {"point_group_within_0.04_Å": "1", "in_words": "One Nb has 4 O at 1.97 to 2.02 Å, and lies on a site of Si, which in the perfect crystal has 4 neighbours at a mean 1.61 Å. The host's other largest moves are O by 0.56 Å, O by 0.55 Å, O by 0.42 Å and O by 0.39 Å. The largest moments, in μB, are 1.58 on Nb.", "nearest_atoms_Å": ["Nb 0.00 0.00 0.00", "O 1.17 0.64 -1.45", "O 1.19 -0.66 1.42", "O -1.42 1.19 0.83", "O -1.43 -1.22 -0.74", "O -2.02 2.10 3.22"]}, "Bader_charges_and_volumes_in_HSE06": "Nb +2.07 e and 16.0 Å³", "elastic_dipole_eV": {"HSE06": [1.0, 7.8, 4.6, -1.4, 0.2, 0.0], "DD-r²SCAN": [0.6, 9.4, 5.1, -1.3, 0.3, 0.0], "r²SCAN": [1.6, 8.0, 5.1, -1.6, 0.2, 0.0]}, "relaxation_volume_Å3": {"HSE06": 22.3, "DD-r²SCAN": 22.4, "r²SCAN": 20.5}, "relaxation_volume_with_the_Fermi_level_at_the_conduction_band_Å3": {"HSE06": 5.5, "DD-r²SCAN": 1.7, "r²SCAN": 5.6}, "slopes_of_the_formation_energy": {"meV_per_%_of_biaxial_strain": {"(0 0 1)": {"HSE06": -81, "DD-r²SCAN": -91, "r²SCAN": -84}}, "meV_per_%_of_strain_under_uniaxial_stress": {"[1 0 0]": {"HSE06": -9, "DD-r²SCAN": 6, "r²SCAN": -3}, "[1 1 0], [0 1 0]": {"HSE06": -54, "DD-r²SCAN": -61, "r²SCAN": -51}}}}], "levels": [{"transition": "(+1/0)", "above_the_valence_band_eV": {"HSE06": 4.69, "DD-r²SCAN": 6.15, "r²SCAN": 3.92}, "growth_of_its_distance_from_the_valence_band_meV_per_GPa": {"HSE06": 25, "DD-r²SCAN": 28, "r²SCAN": 22}, "growth_of_its_distance_from_the_conduction_band_meV_per_GPa": {"HSE06": 80, "DD-r²SCAN": 101, "r²SCAN": 71}}, {"transition": "(0/-1)", "above_the_valence_band_eV": {"HSE06": 6.7, "DD-r²SCAN": 8.26, "r²SCAN": 5.9}, "growth_of_its_distance_from_the_valence_band_meV_per_GPa": {"HSE06": 30, "DD-r²SCAN": 38, "r²SCAN": 28}, "growth_of_its_distance_from_the_conduction_band_meV_per_GPa": {"HSE06": 75, "DD-r²SCAN": 91, "r²SCAN": 65}}], "agreement_of_the_methods": "Each of the defect's volumes and slopes has 3 methods. Of the 19 that aren't close to zero, they differ on the sign of 1 (the uniaxial slope for the charge -1 on [1 0 0]), and their range is a median 16% of the largest size. They agree on the order of the charges' volumes.", "series_in_HSE06": {"hydrostatic_pressure": {"volume_change_%": [-1.5, 0.0, 1.5], "pressure_GPa": [0.52, 0.0, -0.45], "band_gap_eV": [7.754, 7.702, 7.649], "charge_+1": {"change_in_formation_energy_meV": [42, 0, -37], "the_same_at_the_conduction_band_meV": [94, 0, -90], "mean_distance_from_Nb_to_its_4_nearest_O_Å": [1.819, 1.819, 1.819]}, "charge_0": {"change_in_formation_energy_meV": [53, 0, -50], "mean_distance_from_Nb_to_its_4_nearest_O_Å": [1.898, 1.898, 1.898]}, "charge_-1": {"change_in_formation_energy_meV": [68, 0, -68], "mean_distance_from_Nb_to_its_4_nearest_O_Å": [1.997, 1.998, 1.999]}, "(+1/0)_above_the_valence_band_eV": [4.699, 4.688, 4.675], "(0/-1)_above_the_valence_band_eV": [6.71, 6.696, 6.678]}, "biaxial_strain_on_(0 0 1)": {"strain_%": [-2.0, -1.0, 0.0, 1.0, 2.0], "stress_GPa": [-1.82, -0.88, 0.0, 0.78, 1.53], "volume_change_per_unit_strain": 1.85, "band_gap_eV": [7.834, 7.768, 7.702, 7.633, 7.55], "rise_of_the_valence_top_beyond_its_mean_slope_meV": [-1, -1, 0, 4, 21], "charge_+1": {"change_in_formation_energy_meV": [90, 45, 0, -41, -68], "the_same_at_the_conduction_band_meV": [222, 111, 0, -110, -220], "mean_distance_from_Nb_to_its_4_nearest_O_Å": [1.818, 1.819, 1.819, 1.819, 1.819]}, "charge_0": {"change_in_formation_energy_meV": [78, 38, 0, -34, -61], "mean_distance_from_Nb_to_its_4_nearest_O_Å": [1.896, 1.897, 1.898, 1.899, 1.899]}, "charge_-1": {"change_in_formation_energy_meV": [155, 79, 0, -87, -200], "mean_distance_from_Nb_to_its_4_nearest_O_Å": [1.995, 1.997, 1.998, 1.999, 1.999]}, "(+1/0)_above_the_valence_band_eV": [4.676, 4.681, 4.688, 4.696, 4.694], "(0/-1)_above_the_valence_band_eV": [6.773, 6.737, 6.696, 6.642, 6.556]}, "uniaxial_stress_along_[1 0 0]_unless_another_is_named": {"strain_%": [-1.0, 0.0, 1.0], "stress_GPa": [-0.8, 0.0, 0.8], "volume_change_per_unit_strain": 0.89, "band_gap_eV": [7.733, 7.702, 7.657], "rise_of_the_valence_top_beyond_its_mean_slope_meV": [0, 0, 13], "charge_+1": {"direction": ["[0 1 0]", null, "[1 0 0]"], "change_in_formation_energy_meV": [-11, 0, -26], "the_same_at_the_conduction_band_meV": [19, 0, -71], "mean_distance_from_Nb_to_its_4_nearest_O_Å": [1.819, 1.819, 1.819]}, "charge_0": {"direction": ["[1 0 0]", null, "[0 1 0]"], "change_in_formation_energy_meV": [-7, 0, -30], "mean_distance_from_Nb_to_its_4_nearest_O_Å": [1.899, 1.898, 1.899]}, "charge_-1": {"direction": ["[1 0 0]", null, "[0 1 0]"], "change_in_formation_energy_meV": [7, 0, -72], "mean_distance_from_Nb_to_its_4_nearest_O_Å": [1.999, 1.998, 1.999]}, "(+1/0)_above_the_valence_band_eV": [4.692, 4.688, 4.684], "(0/-1)_above_the_valence_band_eV": [6.71, 6.696, 6.653]}}, "run_times": ["HSE06 relaxation and search for lower states of the perfect supercell, in the DFT code (144 atoms): 24 s on one H200.", "HSE06 relaxation and search for lower states, in the DFT code, 3 runs (144 atoms): 36 to 41 s each on one H100.", "HSE06 relaxations and searches for lower states under strain of the perfect supercell, in the DFT code (144 atoms): 37 s on one H100.", "HSE06 relaxations and searches for lower states under strain of the perfect supercell, in the DFT code, 3 runs (144 atoms): 38 to 68 s each on one H200.", "HSE06 relaxations and searches for lower states under strain, in the DFT code, 3 runs (144 atoms): 173 to 248 s each on one H100.", "DD-r²SCAN relaxation and search for lower states of the perfect supercell, in the DFT code (144 atoms): 47 s on one H200.", "DD-r²SCAN relaxation and search for lower states, in the DFT code, 3 runs (144 atoms): 40 to 55 s each on one H100.", "r²SCAN relaxation and search for lower states of the perfect supercell, in the DFT code (144 atoms): 97 s on 8 vCPUs (AMD EPYC).", "r²SCAN relaxation and search for lower states, in the DFT code, 3 runs (144 atoms): 341 to 1,136 s each on 8 vCPUs (Intel Xeon)."]}